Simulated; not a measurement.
{"series": "Single impacts of Ne at 25 eV on bare Mo(110), along the normal", "what_changes": "the aim", "about": "These values are gathered from the members' own records, and the series may have further members that aren't given here. A pair of members is compared in the methods that have both. The methods disagree on it if two put it in opposite orders, each by more than any stated margin, and it's otherwise too close to tell if one is within that margin. Signs are counted likewise. A percentage is null where the mean size is within the margin. Agreement between methods doesn't show that they're right.", "quantities": [{"quantity": "the share of its energy that the projectile takes away, in %", "methods_and_checks": ["Each value is from one trajectory of a neutral atom into a slab at rest, by Born–Oppenheimer dynamics in VASP in the functional that is named. In r²SCAN this method passed our check against measured scattering and trapping of noble gases on Pt and W, which doesn't test damage or sputtering. The periodic cells are small, which can change what leaves and the damage. Such cells were tested against much larger ones with Ar, on a learned potential. Where either cell lost an atom off its top, both lost as many in about 70%. The counts of broken bonds differed by 28% of their mean. Bonds are judged by distance."], "members": [{"member": "a point 0.1 Å from the highest Mo atom", "note": "In r²SCAN: The Ne is reflected, and keeps 12.19 eV (48.8% of its energy). Nothing else leaves within 297 fs. No bond is left broken or new.", "r²SCAN": 48.8}, {"member": "point 1 of an evenly scattered sequence", "note": "In r²SCAN: The Ne is reflected, and keeps 14.16 eV (56.6% of its energy). Nothing else leaves within 299 fs. No bond is left broken or new.", "r²SCAN": 56.6}]}, {"quantity": "the projectile's greatest depth beneath the host's highest atom, in Å", "methods_and_checks": ["Each value is from one trajectory of a neutral atom into a slab at rest, by Born–Oppenheimer dynamics in VASP in the functional that is named. In r²SCAN this method passed our check against measured scattering and trapping of noble gases on Pt and W, which doesn't test damage or sputtering."], "members": [{"member": "a point 0.1 Å from the highest Mo atom", "r²SCAN": -1.24}, {"member": "point 1 of an evenly scattered sequence", "r²SCAN": -0.83}]}, {"quantity": "the greatest kinetic energy of any of the slab's atoms, in eV", "methods_and_checks": ["Each value is from one trajectory of a neutral atom into a slab at rest, by Born–Oppenheimer dynamics in VASP in the functional that is named. In r²SCAN this method passed our check against measured scattering and trapping of noble gases on Pt and W, which doesn't test damage or sputtering."], "members": [{"member": "a point 0.1 Å from the highest Mo atom", "r²SCAN": 12.03}, {"member": "point 1 of an evenly scattered sequence", "r²SCAN": 6.89}]}, {"quantity": "the potential energy at the step with the greatest force on the projectile, in eV", "methods_and_checks": ["Single points in VASP on structures from one r²SCAN trajectory for each member, counted from the slab at rest and the projectile far away. All the methods share those structures, and what an impact leaves is partly chance, so their agreement doesn't make a jump between members a trend. No such energy has been checked against a measurement."], "members": [{"member": "a point 0.1 Å from the highest Mo atom", "r²SCAN": 21.02, "r²SCAN+rVV10": 20.9, "PBEsol": 20.27, "RPBE": 21.46}, {"member": "point 1 of an evenly scattered sequence", "r²SCAN": 15.87, "r²SCAN+rVV10": 15.74, "PBEsol": 15.27, "RPBE": 16.45}], "agreement": {"margin": 0.2, "all methods": {"on_each_member's_sign": {"agree": 2, "disagree": 0}, "on_each_pair's_order": {"agree": 1, "disagree": 0}}, "r²SCAN+rVV10 against r²SCAN": {"on_each_member's_sign": {"agree": 2, "disagree": 0}, "on_each_pair's_order": {"agree": 1, "disagree": 0}, "mean_difference": -0.125, "mean_absolute_difference_as_percent_of_the_mean_size": 0.7, "mean_absolute_difference_in_changes_between_members_as_percent_of_their_mean_size": 0.2}, "PBEsol against r²SCAN": {"on_each_member's_sign": {"agree": 2, "disagree": 0}, "on_each_pair's_order": {"agree": 1, "disagree": 0}, "mean_difference": -0.675, "mean_absolute_difference_as_percent_of_the_mean_size": 3.7, "mean_absolute_difference_in_changes_between_members_as_percent_of_their_mean_size": 2.9}, "RPBE against r²SCAN": {"on_each_member's_sign": {"agree": 2, "disagree": 0}, "on_each_pair's_order": {"agree": 1, "disagree": 0}, "mean_difference": 0.51, "mean_absolute_difference_as_percent_of_the_mean_size": 2.8, "mean_absolute_difference_in_changes_between_members_as_percent_of_their_mean_size": 2.7}}}]}